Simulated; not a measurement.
{"property": "local vibrational modes of a defect", "host": "α-quartz SiO₂", "formula": "SiO2", "defect": "Mg on a site of Si paired with N on a site of O", "symbol": "Mg_Si–N_O", "charge": "-1", "space_group_of_the_host": "P3_221", "series": ["Local modes of N on a site of O paired with another defect, in α-quartz SiO₂", "Local modes of Mg_Si–N_O in α-quartz SiO₂, by charge", "Local modes of Mg_Si–N_O(-1) across hosts"], "method": "Every value is calculated by DFT, and not measured, in the plane-wave PAW program VASP 6.6.1, and is in the meta-GGA r²SCAN unless it's under another method's name. The cell has 72 sites, on the lattice of r²SCAN in our DFT code, with one mean-value k-point, a cutoff of 500 eV and the PAW files Mg, N_GW_new, O_GW_new and Si. Its charge has a uniform background, and its forces no correction for that. Each run began with a rough one in PBEsol, from neutral atoms, whose mismatch in charge can set off a BRMIX warning there. The form and spin that it starts from were the lowest at this charge in HSE06, in a search of many sites, shapes and spins in our DFT code, on an earlier build, in which this charge is stable for some Fermi levels. That leaves out states whose carrier spreads into the host's bands. Such a search misses a lower form in about 4% of cases. r²SCAN relaxed that start, and moved the light atom (N#1) by ±0.02 Å along three axes. The other force constants began as the perfect supercell's in r²SCAN, with guessed springs for new bonds. Those that a local mode needs were then calculated, by further moves along it, until at least 95% of it lay along calculated moves. That analysis is by our own code. To compare methods, the screened hybrid HSE06 and the GGAs PBEsol and RPBE were each set to relax the defect in that cell, and to move one light atom there along its stiffest axis. As a check, r²SCAN did the same in a larger cell, of 144 sites. All keep that one lattice. Each method's own would change its values. There is no dispersion term, spin–orbit coupling, temperature or zero-point expansion of the lattice.", "lab_check": "For modes of heavier atoms, r²SCAN passed a check against 45 measured lines in semiconductors, with none in an oxide. It found no mode for one. Its harmonic values of the rest were 2.0% off on average and 9% at worst, and its changes between defects in one host were 8% off, with the right sign in 269 of the 270 that were over 3%. HSE06 was about 2% off, and PBEsol and RPBE 3 to 4% too low. Over both H and heavier atoms, 45 isotope shifts were 4.6% off. Most of the measured lines were read in abstracts, reviews and tables, and no mode in a gap of the host's bands was among them.", "known_error": "In 95 defects in oxides, nitrides and other crystals with wide gaps, a cell of about twice this size changed local modes by 0.5% on average and 2.6% at most, but for one that relaxed otherwise. A 2×2×2 k-mesh changed those of about 120 defects by 0.2% on average and 3% at most. Harder PAW files at 950 eV changed 115 defects' modes by 0.5% on average and 7% at most. Moving every atom changed three defects' by at most 0.2%. A mode near a band's edge can count as local in one cell and not in another, and one can be missed if it's weakly localised, above all in a gap, or if it lies mostly on a displaced neighbour. Under 1,000 cm⁻¹ HSE06's values, which come from its forces, are now and then rough. ", "definitions": "A local mode here lies outside the perfect crystal's phonon bands (over 1% above their top, or in a gap and 2.5% clear of them), and has at least 30% of its kinetic energy on the light atoms and their neighbours. The defect's other atoms may have modes of their own, which are given apart, and only where they were calculated and lie over 2% above the bands. The point group is that of the atoms within about 3 Å of the defect, to 0.05 Å. Modes that it makes degenerate are given as one, at their mean, since the cell's shape and its k-points can split them, and can lower the point group too. Wavenumbers are harmonic unless they're called anharmonic, and are for each element's commonest isotope. Whether a mode shows in infrared absorption or Raman scattering isn't calculated. A light atom's force constants and own wavenumbers are with every other atom held, along its three principal axes, and aren't lines of a spectrum. Its quartiles are those of the wavenumbers among which its kinetic energy along that axis is shared once all atoms move. Inside the host's bands these are rough, since they rest mostly on the perfect crystal's force constants, and are no sharp lines. A small v is a vacancy.", "structure_in_r²SCAN": {"shape": "One N lies on a 2-fold site of O, with 1 Si at 1.75 Å and 1 Mg at 2.11 Å. One Mg lies 0.45 Å from a 4-fold site of Si, with 3 O at 1.84 to 1.86 Å and 1 N at 2.11 Å. Those two atoms are 2.11 Å apart.", "point_group": "C1", "atoms_Å": {"N#1": "0.000 0.000 0.000", "Si#2": "-1.618 0.229 0.638", "Mg#3": "1.267 0.727 -1.519"}, "largest_force_left_eV/Å": 0.009}, "electrons_in_r²SCAN": {"net_spin_μB": 2, "moments_in_the_atoms'_spheres_μB": {"N#1": 1.28}, "least_gap_within_one_spin_at_the_k_point_eV": 1.9, "energies_of_other_net_spins_above_it_unrelaxed_eV": {"0 μB, with every electron paired (opposed spins weren't tried, and may lie lower)": 1.77, "4 μB": 6.46}}, "top_of_the_host's_phonon_bands_in_r²SCAN": "1226 cm⁻¹, from the force constants of a perfect cell of 144 sites. Those lack the long-range field of the longest longitudinal optical waves, which may lie higher, or in a gap. Without that field a gap among the optical bands can also close, and a mode in it then isn't listed.", "local_modes": "In r²SCAN none was found about N#1, whose motion is shared among the host's own modes, or only weakly localised.", "light_atoms_in_r²SCAN": [{"atom": "N#1", "neighbours_Å": {"Si#2": 1.754, "Mg#3": 2.107}, "angle_between_them_°": 140, "principal_axes": [{"axis": "-0.90 0.04 0.44", "force_constant_eV/Å²": 27.7, "own_wavenumber_cm⁻¹": 734, "quartiles_cm⁻¹": [510, 870, 870]}, {"axis": "0.32 -0.62 0.71", "force_constant_eV/Å²": 4.18, "own_wavenumber_cm⁻¹": 285, "quartiles_cm⁻¹": [220, 280, 330]}, {"axis": "-0.30 -0.78 -0.54", "force_constant_eV/Å²": 3.23, "own_wavenumber_cm⁻¹": 250, "quartiles_cm⁻¹": [160, 250, 300]}]}], "own_wavenumber_of_N#1_along_its_stiffest_axis": {"by_method_cm⁻¹": {"r²SCAN": 734, "HSE06": 731, "PBEsol": 734, "RPBE": 727, "r²SCAN in the larger cell": 741}, "methods'_range_as_%_of_their_mean": 1.1}, "bonds_by_method_Å": {"N#1–Si#2": {"r²SCAN": 1.754, "HSE06": 1.756, "PBEsol": 1.749, "RPBE": 1.756, "r²SCAN in the larger cell": 1.752}}, "host_crystal": {"primitive_cell_Å": ["4.9192 0.0000 0.0000", "-2.4596 4.2602 0.0000", "0.0000 0.0000 5.4160"], "supercell_matrices": {"72 sites": [[-1, -2, -1], [1, 2, -1], [2, 0, -1]]}}, "run_times": ["r²SCAN relaxation, force constants and local modes, in VASP, in the small cell (72 atoms): 2,646 s on 16 vCPUs (AMD EPYC).", "HSE06 relaxation and displacements, in VASP, in the small cell (72 atoms): 2,549 s on 32 vCPUs (AMD EPYC).", "PBEsol relaxation and displacements, in VASP, in the small cell (72 atoms): 448 s on 16 vCPUs (AMD EPYC).", "RPBE relaxation and displacements, in VASP, in the small cell (72 atoms): 647 s on 16 vCPUs (AMD EPYC).", "r²SCAN relaxation and displacements, in VASP, in the main cell (144 atoms): 3,203 s on 32 vCPUs (AMD EPYC).", "r²SCAN single point at another spin, in VASP, in the small cell, 2 runs (72 atoms): 129 to 179 s each on 16 vCPUs (AMD EPYC)."]}